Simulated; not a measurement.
{"formula": "Fr3HI2", "space_group": "P-3m1", "property": "orbital make-up of the electronic states", "method": {"name": "r²SCAN+rVV10, with Löwdin's projections of the states", "program": "our DFT code", "known_error": "In our tests on 61 crystals, our DFT code and VASP agreed within 0.05 eV on a centre and 1 point on a share nine times in ten, but another choice of orbitals often changes a share by 10 to 60% of itself, and typically moves a centre by 0.1 eV, or by 0.3 for an early metal's d and 0.7 for a metal's p."}, "notes": ["Our DFT code projects the states on free atoms' orbitals, made orthogonal by Löwdin's method, and our own script averages over energy, so counts and shares are approximate.", "A shell's centre is the mean energy of the middle 80% of its filled states, over all its element's atoms, and its marks are the means around their 10% and 90% points. Its count includes its share of the bonds, so a formally empty shell has one too.", "Energies are from the valence-band top, and states are counted down to −12 eV, or −17 for I 5p. A shell may have gaps between its marks, so its centre is a mean and needn't be a level. Weight in a distant band can pull a mark far out, and the centre too.", "The shares of the highest filled and the lowest empty state are means over any states that are degenerate with them. Those within 0.3 eV can differ, since a flatter band nearby can outweigh that state.", "These states are calculated without spin–orbit coupling, which would split I 5p.", "The remaining notes are on the crystal's structure and ground state.", "Nearly all the compounds of Fr from which the hull is built are copies of like elements' compounds, so a missing competing phase is likelier than usual.", "The gap in r²SCAN+rVV10 is typically 20 to 30% too narrow, by our tests."], "caution": "Some of these results are doubtful; see the notes after them.", "structure": {"cell": {"a": 5.152, "c": 13.04}, "sites": [["Fr", "1a", 0, 0, 0], ["Fr", "2d", "1/3", "2/3", 0.3781], ["H", "1b", 0, 0, 0.5], ["I", "2d", "1/3", "2/3", 0.8106]], "relaxed_in": "r²SCAN+rVV10", "starting_structure": "a guess, made by putting other elements into another crystal's structure, with its cell estimated from like compounds, by learned potentials and a fit to DFT's volumes"}, "values": {"filled_shells": {"H 1s": {"electrons_per_atom": 1.6, "centre_eV": -0.09, "lower_mark_eV": -0.4, "upper_mark_eV": 0.0}, "I 5p": {"electrons_per_atom": 5.7, "centre_eV": -1.59, "lower_mark_eV": -1.9, "upper_mark_eV": -1.4}}, "shares_within_0.3_eV_of_the_valence_band_top_percent": {"H 1s": 78, "I 5p": 4, "the rest": 18}, "shares_within_0.3_eV_of_the_conduction_band_bottom_percent": {"H 1s": 2, "I 5p": 2, "the rest": 96}, "shares_of_the_highest_filled_state_percent": {"H 1s": 91, "I 5p": 1, "the rest": 8}, "shares_of_the_lowest_empty_state_percent": {"the rest": 100}}, "ground_state": {"method": "r²SCAN+rVV10", "program": "our DFT code", "energy_above_hull_meV_per_atom": 64, "magnetic_order": "none"}, "notes_on_the_results": {"notes": ["The rest of the states lies in shells that aren't named, such as most elements' outer s, or in no orbital, as between the atoms. At the conduction-band bottom it is so large that the named shells are a poor description. Most metals' empty p shells aren't projected on, so their neighbours' counts and shares take in part of that weight."]}, "run_times": {"this_property": ["Our DFT code, r²SCAN+rVV10 single point with density of states (6 atoms, 108 k-points, 845-point k-mesh for the density of states): 25 s on 16 vCPUs (Intel Xeon)."]}}